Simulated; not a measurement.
{"formula": "Fr2LiYI6", "space_group": "Fm-3m", "property": "Bader charges", "method": {"name": "r²SCAN+rVV10, with Bader's analysis of the density", "program": "our DFT code", "known_error": "In our tests on over 100 crystals, our DFT code's and VASP's mean charges of an element differed by 0.01 e in the median, and by about 0.3 e at most, in perchlorates, where our DFT code's match a calculation with all the electrons."}, "notes": ["A Bader charge is not an oxidation state: in a salt it's usually smaller, and in an alloy it also counts how the atoms share the space.", "Our own script averages the atoms' charges, and gives any maximum of the density on a bond between two like atoms of a non-metal or metalloid to those atoms.", "The values leave out spin–orbit coupling.", "The remaining notes are on the crystal's structure and ground state.", "Nearly all the compounds of Fr from which the hull is built are copies of like elements' compounds, so a missing competing phase is likelier than usual.", "The gap of a halide in r²SCAN+rVV10 is typically 25 to 35% too narrow, by our tests.", "With spin–orbit coupling a gap in r²SCAN+rVV10 is usually too narrow, so it needn't be nearer the real one than the gap without."], "structure": {"cell": {"a": 11.903}, "sites": [["Fr", "8c", 0.25, 0.25, 0.25], ["Li", "4a", 0, 0, 0], ["Y", "4b", 0.5, 0.5, 0.5], ["I", "24e", 0.2479, 0, 0]], "relaxed_in": "r²SCAN+rVV10", "starting_structure": "a guess, made by putting other elements into another crystal's structure, with its cell estimated from like compounds, by learned potentials and a fit to DFT's volumes"}, "values": {"mean_charges_e": {"Fr": 0.85, "Li": 0.91, "Y": 1.97, "I": -0.76}, "mean_basin_volumes_Å3": {"Fr": 46.1, "Li": 4.2, "Y": 15.6, "I": 51.6}}, "ground_state": {"method": "r²SCAN+rVV10", "program": "our DFT code", "energy_above_hull_meV_per_atom": 0, "magnetic_order": "none"}, "run_times": {"this_property": ["Our DFT code, r²SCAN+rVV10 single point with Bader charges (10 atoms, 5×5×5 k-mesh): 61 s on 4 vCPUs (Intel Xeon)."]}}